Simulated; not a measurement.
{"property": "how strain changes a point defect's energies", "host": "3C-SiC", "formula": "SiC", "defect": "B on a site of C paired with B on a site of Si", "symbol": "B_C–B_Si", "method": "Plane-wave PAW DFT, in a supercell of 256 sites with one k-point away from Γ, Gaussian smearing of 0.01 eV and no symmetry, at 0 K and without vibrations, dispersion or spin–orbit coupling. Each charge starts from its own lowest site, structure and spin, which a search of many sites, rebonded shapes and random moves had found in r²SCAN and HSE06, without strain and with an older build. HSE06 relaxed the atoms to 0.005 eV/Å without strain, and to 0.01 at each strain of the series. DD-r²SCAN and r²SCAN each moved the atoms again, without strain. Each method has its own lattice and elastic constants, and its cutoff's middle is 390 eV in HSE06, 450 eV in DD-r²SCAN and 450 eV in r²SCAN. DD-r²SCAN is a dielectric-dependent global hybrid on r²SCAN, whose 15.3% of exact exchange is the inverse of r²SCAN's optical permittivity. G₀W₀ gives only the slope of the host's gap, on r²SCAN's orbitals and lattice and among 6×6×6 k-points. Each relaxed cell was searched for lower electronic states, with an open shell's net spin held. A strained one starts from the unstrained structure and magnetic order, so another form may come lower under strain. Dipoles come from the stress less the perfect supercell's, averaged over the defect's own symmetry. Charged formation energies have Kumagai and Oba's correction, with r²SCAN's static permittivity and its slope in the strain. Their dipoles take the band edge's own slope, in place of the program's estimated offset.", "known_error": "Against measurements, and as a share of their mean size, HSE06 missed the volumes of 12 dopants in Si, Ge, GaAs and diamond by 20% on average, the pressure shifts of 16 levels in Si, Ge, GaAs and InP by 19%, and the traceless dipoles of 6 defects in Si and diamond by 26%, with every clear sign right. Most of those levels' shifts are largely the band's own. No other host was checked, and so no oxide or nitride.", "definitions": "Strain and stress are positive in tension. The conventional cell's a lies along x and its b in the plane of x and y, and tensors are listed as xx, yy, zz, yz, xz and xy. The elastic dipole is minus the formation energy's slope in the strain, with the atoms' chemical potentials fixed. The relaxation volume is that energy's slope in the pressure, where 1 Å³ is 6.24 meV/GPa. It's the crystal's change of volume at a fixed number of sites. An atom's listed neighbours are only its nearest, and may leave out bonds that are over about a tenth longer. A charged defect's values depend on where its electrons go, and have the Fermi level tied to the valence band's top unless they name the conduction band. Where a strain splits either edge, dipoles and slopes take its mean, while the series takes the highest valence state and the lowest conduction one. Under biaxial strain the crystal is a film on the named plane with a free face, and under uniaxial stress a bar along the named direction with free sides, both by linear elasticity. Slopes are for the printed orientation under each equivalent plane or direction. The series takes at each sign the one that lowers the energy most, as if the defect could turn. Each charge is oriented and turned by itself, so the difference of two charges' printed slopes needn't be a level's.", "notes": ["By the search it can also take the charge -2, at which it wasn't strained.", "At a uniaxial strain of -1% in HSE06, the charge +1 may have changed its form, as its energy is 16 meV lower than the stresses account for."], "host_crystal": {"space_group": "F-43m", "gap_under_pressure_meV_per_GPa": {"G₀W₀": -0.7}}, "states": [{"charge": 1, "net_spin_μB": 1}, {"charge": 0, "net_spin_μB": 0}, {"charge": -1, "net_spin_μB": 1}], "levels": [{"transition": "(+1/0)", "notes": ["In r²SCAN it lies outside the gap."]}, {"transition": "(0/-1)"}], "agreement_of_the_methods": "Each of the defect's volumes and slopes has 3 methods. Of the 13 that aren't close to zero, they agree on every sign, and their range is a median 21% of the largest size. They agree on the order of the charges' volumes.", "run_times": ["HSE06 relaxation and search for lower states of the perfect supercell, in the DFT code (256 atoms): 32 s on one H200.", "HSE06 relaxation and search for lower states, in the DFT code, 4 runs (256 atoms): 29 to 63 s each on one H100.", "HSE06 relaxations and searches for lower states under strain of the perfect supercell, in the DFT code, 5 runs (256 atoms): 38 to 72 s each on one H200.", "HSE06 relaxations and searches for lower states under strain of the perfect supercell, in the DFT code (256 atoms): 48 s on one H100.", "HSE06 relaxations and searches for lower states under strain, in the DFT code, 3 runs (256 atoms): 158 to 202 s each on one H100.", "DD-r²SCAN relaxation and search for lower states of the perfect supercell, in the DFT code (256 atoms): 35 s on one H200.", "DD-r²SCAN relaxation and search for lower states, in the DFT code, 3 runs (256 atoms): 36 to 42 s each on one H100.", "r²SCAN relaxation and search for lower states of the perfect supercell, in the DFT code (256 atoms): 128 s on 8 vCPUs (AMD EPYC).", "r²SCAN relaxation and search for lower states, in the DFT code, 3 runs (256 atoms): 265 to 311 s each on 8 vCPUs (AMD EPYC)."]}